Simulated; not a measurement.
{"title": "Ordered monolayers of R–OH (R = butyl) on bare Cu₂O(111)", "method": "Plane-wave PAW DFT in VASP 6.6.1, at 0 K with no vibrations. rev-vdW-DF2 relaxed the structures, and r²SCAN+rVV10, optB88-vdW and BEEF-vdW are single points on those. The three vdW-DFs use VASP's recommended PAW datasets at 500 eV, and r²SCAN+rVV10 harder ones at 600 eV. The single points have real-space projectors, a dipole correction and on a metal a finer mesh of k-points than the relaxations. Smearing is Gaussian, of 0.15 eV on a metal and otherwise 0.03, and energies are extrapolated to none. At each density, rigid molecules with extended chains were packed from random starts, the learned potential PET-MAD-S with D3 relaxed and varied the best of those, and DFT relaxed the lowest few. The free molecule is the lowest of up to four conformers, with its chain extended. A second search on the potential began from the lowest arrangements of the heads and their protons that it had found with ethyl tails.", "known_errors": "This kind of calculation missed our marks against measured monolayers, each of which was compared at its measured density, or else at the one with the lowest energy per molecule. For 33 layers the change of work function was off by 0.5 to 0.6 eV (69 to 87%, by the functional), mostly too negative, which is about as poor as guessing one value. Only 8 of those were measured from a clean face, and there rev-vdW-DF2 was off by 0.4 eV (56%). The tilts of 22 were off by 23° (109%), mostly too large. The thicknesses of 13 were off by 18%, and the densities of 18 by 19%, both mostly too small. The energies are unchecked. A second, harder search of 55 random layers found a packing over 0.1 eV lower for 3 of them, by up to 0.3 eV (16%). It moved their changes of work function, which depend strongly on the packing, by about 0.14 eV (12%) on average, and by up to 1.6 eV. Finer k-points moved 16 layers' energies by at most 0.02 eV (0.3% on average). The layer is a perfect crystal with at most three molecules in its cell, on a flat face. So small a cell can space the heads unevenly, which overstates a layer's crowding. A real layer has disordered chains, domains and pinholes, and may rebuild the face, as thiolates do on Cu, Ag and Au by binding adatoms. The search started from the stated form of the head, with acidic protons free to move, so another form may be lower. No barrier to forming the layer, or to its falling apart, was calculated. The energies leave out the entropy that a gas loses on binding, and any solvent, so they don't by themselves say which density forms. ", "face": {"name": "bare Cu₂O(111)", "made": "The slab was cut from the bulk crystal, with 4 trilayers, of which the lowest 2 are held. Its back is bare and relaxed. It keeps the lattice constants of r²SCAN+rVV10, and was relaxed again in each layer's own cell.", "reference": "In some cells the clean face takes another form, which in rev-vdW-DF2 lowers its energy by 0.13 eV per nm², and changes its work function by -0.13 eV. The energies and changes of work function all count from that form, whose gain per area and vacuum level are from runs in one such cell.", "caveat": "This is the stoichiometric face, whose singly bonded Cu have sunk sideways, 1.6 Å from their sites, and move easily. A face without them may be more stable, and wasn't tried."}, "molecule": {"formula": "C₄H₁₀O", "smiles": "OCCCC", "R": "butyl"}, "equation": "R–OH → RO* + H*", "notation": "* marks what is on the face, and a negative energy is downhill from the clean face and the gas. The H* is on one of the face's anions. A tilt is from the face's normal, and the thickness runs from the clean face's highest atom to each molecule's highest, both other than H, and is averaged over the cell's molecules. The change of work function is that of the vacuum level over the face, against that under the slab. It leaves out band bending.", "layers": [{"molecules_per_nm²": 4.84, "area_per_molecule_Å²": 20.7, "molecules_in_the_cell": 3, "k_points": "2×3", "energy_of_the_equation_per_molecule_eV": {"rev-vdW-DF2": -1.28, "r²SCAN+rVV10": -1.38, "optB88-vdW": -1.46, "BEEF-vdW": -0.98}, "energy_per_area_in_rev-vdW-DF2_eV_per_nm²": -6.2, "change_of_work_function_eV": {"rev-vdW-DF2": -1.63, "r²SCAN+rVV10": -1.66, "optB88-vdW": -1.64, "BEEF-vdW": -1.58}, "tilt_of_each_tail_degrees": [42, 49, 19], "thickness_Å": 5.4, "gauche_bonds_within_the_cell's_tails": 0, "each_molecule's_bonds_to_the_face_Å": ["none", "O–Cu 1.91", "O–Cu 1.95"], "packings_relaxed_with_the_potential": 392, "DFT's_other_packings_above_it_eV_per_molecule": [0.0, 0.04, 0.2], "doubts": ["Some of these results are doubtful; see the notes after them."], "notes_on_the_results": {"doubts": ["Not every molecule has a bond to the face, going by distances.", "Protons moved as it relaxed. In each cell the molecules have given none to the face, where by the equation they give 3. The values are of the relaxed structure.", "One of the face's Cu has moved by 1.5 Å under the layer, and the values include that change of the face."]}}, {"molecules_per_nm²": 3.23, "area_per_molecule_Å²": 31.0, "molecules_in_the_cell": 1, "k_points": "3×3", "energy_of_the_equation_per_molecule_eV": {"rev-vdW-DF2": -1.43, "r²SCAN+rVV10": -1.56, "optB88-vdW": -1.61, "BEEF-vdW": -1.14}, "energy_per_area_in_rev-vdW-DF2_eV_per_nm²": -4.6, "change_of_work_function_eV": {"rev-vdW-DF2": -1.77, "r²SCAN+rVV10": -1.81, "optB88-vdW": -1.77, "BEEF-vdW": -1.72}, "tilt_of_each_tail_degrees": [63], "thickness_Å": 3.8, "gauche_bonds_within_the_cell's_tails": 0, "each_molecule's_bonds_to_the_face_Å": ["O–Cu 1.95"], "packings_relaxed_with_the_potential": 160, "DFT's_other_packings_above_it_eV_per_molecule": [0.05], "doubts": ["Some of these results are doubtful; see the notes after them."], "notes_on_the_results": {"doubts": ["Protons moved as it relaxed. In each cell the molecules have given none to the face, where by the equation they give 1. The values are of the relaxed structure.", "One of the face's Cu has moved by 1.3 Å under the layer, and the values include that change of the face."]}}], "between_the_densities": {"molecules_per_nm²_with_the_lowest_energy_per_molecule": {"rev-vdW-DF2": 3.23, "r²SCAN+rVV10": 3.23, "optB88-vdW": 3.23, "BEEF-vdW": 3.23}, "one_density_is_within_0.05_eV_of_the_lowest_in_every_method": true, "energy_of_each_added_molecule_eV": {"from 3.23 to 4.84 per nm²": {"rev-vdW-DF2": -1.0, "r²SCAN+rVV10": -1.0, "optB88-vdW": -1.2, "BEEF-vdW": -0.7}}, "note": "An added molecule's energy is a small difference between two layers, which magnifies their errors several times."}, "structure_of_one_layer": {"molecules_per_nm²": 3.23, "cell_Å": [[2.991, -5.181, 0.0], [2.991, 5.181, 0.0], [0.0, 0.0, 36.0]], "atoms_Å": ["O 3.50 1.74 1.00 held", "Cu 0.98 -0.50 2.22 held", "Cu 2.12 2.66 1.72 held", "Cu 1.95 -2.58 1.63 held", "Cu 3.38 0.08 1.69 held", "O 3.50 -1.71 2.11 held", "O 2.84 -4.79 3.47 held", "Cu 3.04 -1.50 3.91 held", "Cu 4.33 1.22 4.16 held", "Cu 1.33 1.23 4.21 held", "Cu 2.77 3.87 4.25 held", "O 2.84 2.11 4.84 held", "O 2.75 -1.36 5.77", "Cu 2.77 2.08 6.68", "Cu 1.27 -0.50 6.52", "Cu 4.25 -0.50 6.51", "Cu 2.76 -3.07 6.54", "O 5.75 0.37 7.23", "O 2.68 2.07 8.52", "Cu 2.49 5.37 9.07", "Cu 4.06 -2.27 8.91", "Cu 4.24 2.97 9.03", "Cu 2.61 0.25 8.92", "O 2.70 -1.38 9.80", "O 4.94 -0.17 10.91", "C 4.92 0.90 11.90", "C 6.35 1.26 12.25", "C 6.43 2.46 13.19", "C 7.87 2.79 13.57", "H 4.37 0.52 12.78", "H 4.38 1.77 11.49", "H 6.85 0.38 12.70", "H 6.89 1.48 11.31", "H 5.96 3.33 12.69", "H 5.84 2.27 14.10", "H 8.35 1.94 14.08", "H 7.93 3.66 14.25", "H 8.47 3.03 12.67", "H 4.02 -0.57 10.78"]}, "run_times": ["rev-vdW-DF2 relaxation of a molecule in VASP, with the learned potential PET-MAD-S choosing the steps, 2 runs (15 atoms): 256 to 331 s each on 32 vCPUs (AMD EPYC).", "single points of a molecule in VASP, in rev-vdW-DF2, optB88-vdW, BEEF-vdW (15 atoms): 272 s on 32 vCPUs (AMD EPYC).", "single points of a molecule in VASP, in r²SCAN+rVV10 (15 atoms): 201 s on 32 vCPUs (AMD EPYC).", "search over packings with the learned potential PET-MAD-S and D3, 7 runs (75 to 93 atoms): 576 to 1,181 s each on 32 vCPUs (AMD EPYC, Intel Xeon).", "rev-vdW-DF2 relaxation in VASP, with the learned potential PET-MAD-S choosing the steps, 4 runs (93 atoms): 786 to 1,184 s each on 32 vCPUs (AMD EPYC, Intel Xeon).", "rev-vdW-DF2 relaxation in VASP, with the learned potential PET-MAD-S choosing the steps, 6 runs (24 to 48 atoms): 421 to 5,034 s each on 16 vCPUs (AMD EPYC, Intel Xeon).", "single points in VASP, in rev-vdW-DF2, optB88-vdW, BEEF-vdW (93 atoms): 1,916 s on 32 vCPUs (AMD EPYC).", "single points in VASP, in r²SCAN+rVV10, 4 runs (24 to 93 atoms): 265 to 799 s each on 32 vCPUs (AMD EPYC, Intel Xeon).", "single points in VASP, in rev-vdW-DF2, with spin (93 atoms): 733 s on 32 vCPUs (AMD EPYC).", "single points in VASP, in rev-vdW-DF2, optB88-vdW, BEEF-vdW, 3 runs (24 to 48 atoms): 670 to 975 s each on 16 vCPUs (AMD EPYC, Intel Xeon).", "search over packings with the learned potential PET-MAD-S and D3, 7 runs (33 to 39 atoms): 125 to 268 s each on 16 vCPUs (AMD EPYC, Intel Xeon).", "single points in VASP, in rev-vdW-DF2, with spin (39 atoms): 297 s on 16 vCPUs (Intel Xeon)."]}